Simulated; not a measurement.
{"material": "I4₁/a BaWO₄(101) on Cmc2₁ Y₃GaO₆(110)", "family": "junctions of semiconductors and insulators", "design": {"substrate": "Y3GaO6", "film": "BaWO4", "fit": 1}, "method": "One abrupt interface between two stoichiometric slabs in vacuum, at 0 K, with the film strained to the substrate. Indices are on the axes of each space group's standard setting. Each crystal was relaxed beforehand in r²SCAN+rVV10 in VASP. The learned potential PET-MAD ranked its faces and endings, and with D3 chose the arrangement, and but for magnetic metals and some other magnets set the film's thinning and inner displacements and each slab's far face, which DFT holds as they are. r²SCAN+rVV10 in our DFT code (PAW, 480 eV, dipole correction) relaxed up to 6 Å on each side of the interface, and the same atoms of each slab alone, for up to three pairs of endings. The values are those of the pair with the highest work of separation less the cost of its two cuts, which is the potential's less what the bare slabs gain in DFT. Band edges are those of the unstrained bulk crystals in HSE06, plus any spin–orbit shift from r²SCAN in VASP, lined up by the atoms' potentials in each slab's middle, and followed to the interface along any field there.", "check_against_measurements": {"summary": "The valence offsets were compared with published measurements on 103 pairs, whatever face was measured, and the conduction offsets on 40, many of them derived from measured gaps. They were 0.91 and 0.93 eV off (root mean square). Half of the valence offsets were within 0.38 eV, but 19 missed by over 1 eV, and the worst by 3.9 eV. Sorted afterwards, those with a face that is said to be made neutral by a partly filled plane, or with a warning of a field, did no better than predicting no change, and those with a gap of over 6 eV were about 1.2 eV off. The work and the dipole are unchecked. About a fifth of the library was added after this comparison: most of its magnets, ordered alloys and semimetals, every crystal of over 24 atoms, and those with Pr, Nd or a noble gas.", "properties": {"valence offset": {"bar": "missed, with a mean error in a change of 0.92 eV, against a bar of 0.35 and 1.76 for predicting no change", "least_change_taken_as_resolved": "0.95 eV"}, "conduction offset": {"bar": "missed, with a mean error in a change of 0.70 eV, against a bar of 0.35 and 1.42 for predicting no change", "least_change_taken_as_resolved": "0.95 eV"}}}, "known_limit": "Our DFT code often warns that a k-mesh, which is shifted off Γ, lacks the crystal's symmetry. For 107 bulk crystals with that warning, the HSE06 gaps were within 0.1 eV of VASP's. Its effect on the slabs is untested.", "warnings": ["Nothing tests how far the two crystals would react in time, or whether this interface could be grown. Other faces, endings or oxygen contents can give very different values."], "substrate": {"formula": "Y3GaO6", "space_group": "Cmc2_1", "lattice_lengths_A": [8.82, 11.061, 5.396], "face": "(110)", "cells_in_the_ending": 1, "outer_planes_before_relaxing": "O, YO at 0.4 Å, GaO at 1.1 Å, YO at 1.9 Å", "on_the_relaxed_bare_face": "each element's outermost atom lies at a depth of 0.0 Å for O, 0.3 Å for Y and 0.7 Å for Ga", "hse06_gap_eV": 5.43, "r2scan_rvv10_gap_without_spin_orbit_coupling_eV": 4.34, "spin_orbit_coupling_included": true, "bare_ionisation_energy_eV": 6.37, "bare_electron_affinity_eV": 0.93}, "film": {"formula": "BaWO4", "space_group": "I4_1/a", "lattice_lengths_A": [5.609, 5.609, 12.56], "face": "(101)", "cells_in_the_ending": 1, "outer_planes_before_relaxing": "BaO, O at 0.5 Å, O at 1.0 Å, WO at 1.4 Å", "on_the_relaxed_bare_face": "each element's outermost atom lies at a depth of 0.0 Å for O, 0.1 Å for Ba and 1.1 Å for W", "note": "The lattice lengths are the unstrained crystal's, and the bare levels the strained film's.", "hse06_gap_eV": 6.22, "r2scan_rvv10_gap_without_spin_orbit_coupling_eV": 5.19, "spin_orbit_coupling_included": true, "bare_ionisation_energy_eV": 6.61, "bare_electron_affinity_eV": 0.4}, "fit": "2 cells of BaWO₄(101) on 2 of Y₃GaO₆(110), with [010] along [001], in 76.3 Å² and 216 atoms; the film is strained by +2.8% and −3.8% in the plane and +1.5% along its normal", "values": {"valence_offset_eV": -0.92, "conduction_offset_eV": -0.14, "work_of_separation_J_per_m2": 1.13, "shortest_distance_across_A": 2.27, "interface_dipole_eV": -0.68, "alignment": "between types I and II, as the two conduction edges are nearly level"}, "standard_errors": {}, "definitions": {"valence_offset_eV": "The film's valence edge less the substrate's.", "conduction_offset_eV": "The film's conduction edge less the substrate's.", "work_of_separation_J_per_m2": "The energy to part the interface into two relaxed slabs, with the film still strained.", "shortest_distance_across_A": "The shortest distance between an atom of the substrate and one of the film.", "interface_dipole_eV": "How far joining raises the film's levels against the substrate's, from where a common vacuum level puts them."}, "search": ["the learned potential PET-MAD, with D3's dispersion, relaxed 32 placings, and has a work of separation of 1.18 J/m² for this one", "Y₃GaO₆ ends, before relaxing and in one cell of its face, in O, YO at 0.4 Å, GaO at 1.1 Å, YO at 1.9 Å", "BaWO₄ ends, before relaxing and in one cell of its face, in BaO, O at 0.5 Å, O at 1.0 Å, WO at 1.4 Å"], "other_endings": [], "bonding": "shortest distance across 2.27 Å (O–Y, the film's atom first); contacts within 1.17 times their covalent radii and 0.7 Å of both atoms' shortest: O–Y 5.2 per nm² at 2.27–2.67 Å, Ba–O 6.6 per nm² at 2.63–3.03 Å, Ba–Ga 1.3 per nm² at 3.02 Å", "structure": {"cell_A": [[5.396, 0.0, 0.0], [0.0, 14.147, 0.0], [0.0, 0.0, 53.76]], "symbols": "O Y O Ga O Y O O Y O O Y O O Y O Ga O Y O O Y O Ga O Y O O Y O O Y O O Y O Ga O Y O O Y O Ga O Y O O Y O O Y O O Y O Ga O Y O O Y O Ga O Y O O Y O O Y O O Y O Ga O Y O O Y O Ga O Y O O Y O O Y O O Y O Ga O Y O O Y O Ga O Y O O Y O O Y O O Y O Ga O Y O Ba O O O W O O W O O O Ba Ba O O O W O O W O O O Ba Ba O O O W O O W O O O Ba Ba O O O W O O W O O O Ba Ba O O O W O O W O O O Ba Ba O O O W O O W O O O Ba Ba O O O W O O W O O O Ba Ba O O O W O O W O O O Ba", "substrate_atoms": 120, "positions_from_the_learned_potential_A": [[1.51, 6.77, 6.51], [2.26, 4.75, 6.79], [1.37, 2.82, 6.75], [2.21, 1.25, 7.24], [3.99, 1.38, 7.57], [5.18, 6.66, 8.17], [3.93, 4.74, 8.06], [1.18, 4.93, 8.61], [5.35, 3.0, 8.7], [1.27, 1.09, 8.93], [3.99, 6.8, 10.06], [2.69, 4.8, 10.23], [3.92, 2.92, 10.44], [1.21, 3.19, 10.74], [2.44, 1.34, 10.84], [1.4, 6.39, 11.45], [4.98, 6.58, 11.61], [4.01, 5.1, 12.22], [5.15, 3.15, 12.34], [4.2, 0.84, 12.68], [1.5, 1.51, 13.22], [2.45, 6.28, 13.55], [1.31, 4.33, 13.68], [2.28, 2.85, 14.28], [4.1, 3.04, 14.43], [5.15, 1.02, 15.0], [3.92, 6.24, 15.17], [1.22, 6.53, 15.41], [0.0, 4.61, 15.69], [1.31, 2.59, 15.86], [4.01, 1.34, 16.93], [2.7, 6.38, 17.1], [3.92, 4.47, 17.39], [1.22, 4.76, 17.62], [2.45, 2.9, 17.79], [1.4, 0.88, 18.36], [4.98, 1.08, 18.51], [4.01, 6.67, 19.11], [5.15, 4.72, 19.24], [4.2, 2.41, 19.57], [1.5, 3.09, 20.11], [2.45, 0.78, 20.45], [1.31, 5.9, 20.57], [2.28, 4.44, 21.19], [4.1, 4.62, 21.31], [5.14, 2.6, 21.86], [3.93, 0.75, 22.03], [1.22, 1.02, 22.32], [5.38, 6.17, 22.68], [1.3, 4.22, 22.77], [3.91, 2.94, 23.69], [2.66, 0.94, 24.04], [3.91, 6.07, 24.32], [1.22, 6.31, 24.86], [2.47, 4.43, 24.75], [1.35, 2.51, 25.22], [4.96, 2.74, 25.2], [4.2, 1.17, 25.86], [5.04, 6.24, 26.4], [4.25, 4.11, 26.25], [1.51, 13.84, 6.51], [2.26, 11.82, 6.79], [1.37, 9.89, 6.75], [2.21, 8.33, 7.24], [3.99, 8.45, 7.57], [5.18, 13.74, 8.17], [3.93, 11.81, 8.06], [1.18, 12.0, 8.61], [5.35, 10.07, 8.7], [1.27, 8.16, 8.93], [3.99, 13.87, 10.06], [2.69, 11.88, 10.23], [3.92, 10.0, 10.44], [1.21, 10.26, 10.74], [2.44, 8.41, 10.84], [1.4, 13.47, 11.45], [4.98, 13.65, 11.61], [4.01, 12.17, 12.22], [5.15, 10.22, 12.34], [4.2, 7.91, 12.68], [1.5, 8.59, 13.22], [2.45, 13.35, 13.55], [1.31, 11.4, 13.68], [2.28, 9.92, 14.28], [4.1, 10.11, 14.43], [5.15, 8.1, 15.0], [3.92, 13.31, 15.17], [1.22, 13.6, 15.41], [0.0, 11.69, 15.69], [1.31, 9.66, 15.86], [4.01, 8.41, 16.93], [2.7, 13.46, 17.1], [3.92, 11.54, 17.39], [1.22, 11.84, 17.62], [2.45, 9.97, 17.79], [1.4, 7.96, 18.36], [4.98, 8.15, 18.51], [4.01, 13.74, 19.11], [5.15, 11.79, 19.24], [4.2, 9.49, 19.57], [1.5, 10.16, 20.11], [2.45, 7.85, 20.45], [1.31, 12.98, 20.57], [2.28, 11.5, 21.14], [4.09, 11.67, 21.32], [5.15, 9.62, 21.9], [3.92, 7.77, 22.06], [1.23, 8.06, 22.39], [5.39, 13.27, 22.54], [1.29, 11.23, 22.69], [4.04, 9.91, 23.8], [2.72, 7.94, 24.1], [3.86, 13.15, 24.11], [1.23, 13.33, 24.63], [2.53, 11.45, 24.51], [1.42, 9.68, 25.37], [5.0, 9.78, 25.44], [4.16, 8.24, 25.99], [4.99, 13.32, 25.98], [4.16, 11.26, 26.22], [4.99, 11.15, 47.13], [0.73, 1.93, 47.25], [4.5, 13.71, 46.9], [1.8, 12.43, 46.34], [5.04, 1.07, 46.15], [0.94, 9.24, 45.89], [3.76, 11.05, 44.87], [2.43, 12.23, 44.7], [0.4, 0.75, 44.56], [3.08, 13.7, 43.92], [1.13, 11.6, 43.67], [5.14, 9.25, 43.44], [5.17, 13.43, 42.13], [3.77, 11.08, 41.88], [4.49, 1.97, 41.64], [1.78, 0.82, 41.16], [2.48, 10.46, 40.82], [1.17, 11.64, 40.59], [3.77, 13.44, 39.77], [2.47, 0.48, 39.54], [3.17, 10.11, 39.21], [3.17, 1.9, 38.73], [1.17, 14.01, 38.49], [5.17, 11.66, 38.23], [5.17, 1.63, 36.93], [3.77, 13.43, 36.68], [1.79, 11.39, 36.44], [4.48, 10.25, 35.97], [2.48, 12.81, 35.62], [1.17, 13.99, 35.4], [3.77, 1.65, 34.57], [5.16, 9.9, 34.35], [3.17, 12.46, 34.01], [0.47, 11.32, 33.54], [1.17, 2.22, 33.29], [5.17, 14.01, 33.04], [2.44, 11.04, 31.67], [3.89, 1.79, 31.51], [2.05, 13.78, 31.45], [5.12, 12.22, 30.9], [2.51, 1.13, 30.6], [3.95, 9.06, 30.15], [0.42, 10.57, 28.68], [4.89, 11.99, 29.15], [3.05, 0.78, 28.96], [0.04, 13.44, 28.2], [3.16, 11.66, 29.02], [2.58, 9.25, 27.86], [2.29, 4.08, 47.13], [3.43, 9.0, 47.25], [1.81, 6.63, 46.9], [4.5, 5.36, 46.34], [2.34, 8.14, 46.15], [3.63, 2.17, 45.89], [1.06, 3.98, 44.87], [5.13, 5.16, 44.7], [3.1, 7.82, 44.56], [0.38, 6.63, 43.92], [3.82, 4.53, 43.67], [2.44, 2.18, 43.44], [2.47, 6.35, 42.13], [1.07, 4.01, 41.88], [1.79, 9.04, 41.64], [4.48, 7.89, 41.16], [5.18, 3.39, 40.82], [3.86, 4.57, 40.59], [1.08, 6.37, 39.77], [5.16, 7.55, 39.54], [0.47, 3.04, 39.21], [0.47, 8.97, 38.73], [3.86, 6.94, 38.49], [2.48, 4.59, 38.23], [2.47, 8.71, 36.93], [1.07, 6.36, 36.68], [4.49, 4.32, 36.44], [1.78, 3.17, 35.97], [5.18, 5.74, 35.62], [3.86, 6.92, 35.4], [1.08, 8.72, 34.57], [2.47, 2.83, 34.35], [0.47, 5.39, 34.01], [3.17, 4.25, 33.54], [3.86, 9.29, 33.29], [2.48, 6.94, 33.04], [5.19, 4.05, 31.79], [1.15, 8.61, 31.22], [4.51, 6.54, 31.17], [1.69, 5.69, 30.51], [5.26, 7.87, 30.24], [1.14, 2.26, 30.4], [3.57, 3.94, 29.36], [2.43, 5.24, 28.96], [0.49, 7.47, 28.58], [3.35, 6.54, 28.16], [1.21, 4.69, 27.76], [5.17, 2.2, 28.17]], "relaxed_positions_A": [[1.51, 6.77, 6.51], [2.26, 4.75, 6.79], [1.37, 2.82, 6.75], [2.21, 1.25, 7.24], [3.99, 1.38, 7.57], [5.18, 6.66, 8.17], [3.93, 4.74, 8.06], [1.18, 4.93, 8.61], [5.35, 3.0, 8.7], [1.27, 1.09, 8.93], [3.99, 6.8, 10.06], [2.69, 4.8, 10.23], [3.92, 2.92, 10.44], [1.21, 3.19, 10.74], [2.44, 1.34, 10.84], [1.4, 6.39, 11.45], [4.98, 6.58, 11.61], [4.01, 5.1, 12.22], [5.15, 3.15, 12.34], [4.2, 0.84, 12.68], [1.5, 1.51, 13.22], [2.45, 6.28, 13.55], [1.31, 4.33, 13.68], [2.28, 2.85, 14.28], [4.1, 3.04, 14.43], [5.15, 1.02, 15.0], [3.92, 6.24, 15.17], [1.22, 6.53, 15.41], [0.0, 4.61, 15.69], [1.31, 2.59, 15.86], [4.01, 1.34, 16.93], [2.7, 6.38, 17.1], [3.92, 4.47, 17.39], [1.22, 4.76, 17.62], [2.45, 2.9, 17.79], [1.4, 0.88, 18.36], [4.98, 1.08, 18.51], [4.01, 6.67, 19.11], [5.15, 4.72, 19.24], [4.2, 2.41, 19.57], [1.5, 3.09, 20.11], [2.45, 0.78, 20.45], [1.31, 5.9, 20.57], [2.27, 4.44, 21.19], [4.09, 4.63, 21.32], [5.14, 2.6, 21.84], [3.93, 0.75, 22.03], [1.22, 1.02, 22.32], [5.38, 6.18, 22.68], [1.3, 4.22, 22.77], [3.91, 2.94, 23.68], [2.67, 0.94, 24.02], [3.91, 6.08, 24.32], [1.23, 6.31, 24.86], [2.47, 4.43, 24.74], [1.36, 2.51, 25.21], [4.96, 2.75, 25.18], [4.2, 1.18, 25.85], [5.03, 6.24, 26.38], [4.25, 4.11, 26.23], [1.51, 13.84, 6.51], [2.26, 11.82, 6.79], [1.37, 9.89, 6.75], [2.21, 8.33, 7.24], [3.99, 8.45, 7.57], [5.18, 13.74, 8.17], [3.93, 11.81, 8.06], [1.18, 12.0, 8.61], [5.35, 10.07, 8.7], [1.27, 8.16, 8.93], [3.99, 13.87, 10.06], [2.69, 11.88, 10.23], [3.92, 10.0, 10.44], [1.21, 10.26, 10.74], [2.44, 8.41, 10.84], [1.4, 13.47, 11.45], [4.98, 13.65, 11.61], [4.01, 12.17, 12.22], [5.15, 10.22, 12.34], [4.2, 7.91, 12.68], [1.5, 8.59, 13.22], [2.45, 13.35, 13.55], [1.31, 11.4, 13.68], [2.28, 9.92, 14.28], [4.1, 10.11, 14.43], [5.15, 8.1, 15.0], [3.92, 13.31, 15.17], [1.22, 13.6, 15.41], [0.0, 11.69, 15.69], [1.31, 9.66, 15.86], [4.01, 8.41, 16.93], [2.7, 13.46, 17.1], [3.92, 11.54, 17.39], [1.22, 11.84, 17.62], [2.45, 9.97, 17.79], [1.4, 7.96, 18.36], [4.98, 8.15, 18.51], [4.01, 13.74, 19.11], [5.15, 11.79, 19.24], [4.2, 9.49, 19.57], [1.5, 10.16, 20.11], [2.45, 7.85, 20.45], [1.31, 12.98, 20.57], [2.28, 11.5, 21.14], [4.09, 11.68, 21.32], [5.15, 9.62, 21.89], [3.92, 7.78, 22.07], [1.23, 8.06, 22.39], [5.4, 13.27, 22.54], [1.3, 11.23, 22.69], [4.05, 9.92, 23.8], [2.73, 7.94, 24.09], [3.87, 13.15, 24.12], [1.24, 13.33, 24.63], [2.54, 11.46, 24.51], [1.43, 9.67, 25.36], [5.01, 9.78, 25.44], [4.16, 8.25, 25.99], [5.01, 13.33, 25.97], [4.18, 11.26, 26.24], [4.98, 11.14, 47.08], [0.72, 1.92, 47.21], [4.49, 13.69, 46.86], [1.79, 12.42, 46.3], [5.02, 1.06, 46.11], [0.92, 9.23, 45.85], [3.75, 11.04, 44.82], [2.42, 12.22, 44.66], [0.38, 0.74, 44.52], [3.06, 13.69, 43.88], [1.11, 11.59, 43.62], [5.12, 9.24, 43.4], [5.15, 13.42, 42.08], [3.76, 11.07, 41.84], [4.47, 1.96, 41.6], [1.77, 0.81, 41.12], [2.47, 10.45, 40.78], [1.15, 11.63, 40.55], [3.76, 13.43, 39.73], [2.45, 0.47, 39.5], [3.15, 10.1, 39.16], [3.15, 1.89, 38.69], [1.15, 14.0, 38.44], [5.16, 11.65, 38.19], [5.15, 1.62, 36.89], [3.76, 13.42, 36.64], [1.77, 11.38, 36.4], [4.47, 10.24, 35.92], [2.47, 12.8, 35.58], [1.15, 13.98, 35.36], [3.76, 1.64, 34.53], [5.15, 9.89, 34.31], [3.15, 12.45, 33.97], [0.45, 11.31, 33.49], [1.15, 2.21, 33.25], [5.16, 14.0, 33.0], [2.41, 11.03, 31.62], [3.87, 1.77, 31.47], [2.03, 13.76, 31.4], [5.06, 12.24, 30.89], [2.5, 1.11, 30.55], [3.91, 9.05, 30.14], [0.43, 10.55, 28.72], [4.88, 11.98, 29.14], [3.05, 0.74, 28.92], [0.05, 13.43, 28.2], [3.15, 11.65, 28.99], [2.57, 9.25, 27.84], [2.28, 4.06, 47.08], [3.42, 8.99, 47.21], [1.79, 6.62, 46.86], [4.49, 5.34, 46.3], [2.32, 8.13, 46.11], [3.62, 2.16, 45.85], [1.05, 3.97, 44.82], [5.12, 5.15, 44.66], [3.08, 7.81, 44.52], [0.37, 6.62, 43.88], [3.81, 4.52, 43.62], [2.43, 2.17, 43.4], [2.46, 6.34, 42.08], [1.06, 4.0, 41.84], [1.77, 9.03, 41.6], [4.47, 7.88, 41.12], [5.16, 3.38, 40.78], [3.85, 4.56, 40.55], [1.06, 6.36, 39.73], [5.15, 7.54, 39.5], [0.45, 3.03, 39.16], [0.45, 8.96, 38.69], [3.85, 6.93, 38.44], [2.46, 4.58, 38.19], [2.46, 8.69, 36.89], [1.06, 6.35, 36.64], [4.47, 4.31, 36.4], [1.77, 3.16, 35.92], [5.16, 5.73, 35.58], [3.85, 6.91, 35.36], [1.06, 8.71, 34.53], [2.45, 2.82, 34.31], [0.45, 5.38, 33.97], [3.15, 4.24, 33.49], [3.85, 9.28, 33.25], [2.46, 6.93, 33.0], [5.18, 4.04, 31.74], [1.11, 8.63, 31.24], [4.5, 6.53, 31.14], [1.69, 5.71, 30.52], [5.23, 7.89, 30.23], [1.14, 2.25, 30.36], [3.56, 3.93, 29.36], [2.43, 5.24, 28.96], [0.48, 7.48, 28.58], [3.34, 6.54, 28.15], [1.19, 4.68, 27.79], [5.15, 2.22, 28.15]], "largest_force_eV_per_A": 0.052}, "run_times": ["structure search with the learned potential PET-MAD and D3 (216 atoms): 599 s on 16 vCPUs (AMD EPYC).", "r²SCAN+rVV10 potentials and edges of a bulk crystal in our DFT code, 2 runs (12 to 20 atoms): 6 to 9 s each on 16 vCPUs (AMD EPYC).", "HSE06 band edges of a bulk crystal in our DFT code (20 atoms): 7 s on 60 vCPUs (AMD EPYC).", "HSE06 band edges of a bulk crystal in our DFT code (12 atoms): 25 s on 16 vCPUs (Intel Xeon).", "r²SCAN+rVV10 relaxation of a slab in our DFT code, 3 runs (96 to 216 atoms): 106 to 1,477 s each on 16 vCPUs (AMD EPYC, Intel Xeon).", "r²SCAN+rVV10 single point of a slab in our DFT code, 3 runs (96 to 216 atoms): 85 to 261 s each on 16 vCPUs (Intel Xeon)."]}